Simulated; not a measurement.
{"material": "P4₂/nmc HfO₂(001) on P4₂/mnm RuIn₃(001)", "family": "junctions of semiconductors and insulators", "design": {"substrate": "RuIn3", "film": "HfO2 P4_2/nmc", "fit": 1}, "method": "One abrupt interface between two stoichiometric slabs in vacuum, at 0 K, with the film strained to the substrate. Indices are on the axes of each space group's standard setting. Each crystal was relaxed beforehand in r²SCAN+rVV10 in VASP. The learned potential PET-MAD ranked its faces and endings, and with D3 chose the arrangement, and but for magnetic metals and some other magnets set the film's thinning and inner displacements and each slab's far face, which DFT holds as they are. r²SCAN+rVV10 in our DFT code (PAW, 480 eV, dipole correction) relaxed up to 6 Å on each side of the interface, and the same atoms of each slab alone, for up to three pairs of endings. The values are those of the pair with the highest work of separation less the cost of its two cuts, which is the potential's less what the bare slabs gain in DFT. Band edges are those of the unstrained bulk crystals in HSE06, plus any spin–orbit shift from r²SCAN in VASP, lined up by the atoms' potentials in each slab's middle, and followed to the interface along any field there.", "check_against_measurements": {"summary": "The valence offsets were compared with published measurements on 103 pairs, whatever face was measured, and the conduction offsets on 40, many of them derived from measured gaps. They were 0.91 and 0.93 eV off (root mean square). Half of the valence offsets were within 0.38 eV, but 19 missed by over 1 eV, and the worst by 3.9 eV. Sorted afterwards, those with a face that is said to be made neutral by a partly filled plane, or with a warning of a field, did no better than predicting no change, and those with a gap of over 6 eV were about 1.2 eV off. The work and the dipole are unchecked. About a fifth of the library was added after this comparison: most of its magnets, ordered alloys and semimetals, every crystal of over 24 atoms, and those with Pr, Nd or a noble gas.", "properties": {"valence offset": {"bar": "missed, with a mean error in a change of 0.92 eV, against a bar of 0.35 and 1.76 for predicting no change", "least_change_taken_as_resolved": "0.95 eV"}, "conduction offset": {"bar": "missed, with a mean error in a change of 0.70 eV, against a bar of 0.35 and 1.42 for predicting no change", "least_change_taken_as_resolved": "0.95 eV"}}}, "warnings": ["Nothing tests how far the two crystals would react in time, or whether this interface could be grown. Other faces, endings or oxygen contents can give very different values."], "caution": "Some of these results are doubtful; see the notes after them.", "substrate": {"formula": "RuIn3", "space_group": "P4_2/mnm", "lattice_lengths_A": [7.008, 7.008, 7.279], "face": "(001)", "cells_in_the_ending": 1, "outer_planes_before_relaxing": "In₂, Ru₂In₂ at 1.9 Å (the cut goes through a plane of In₄, and leaves it partly filled, with In₂)", "on_the_relaxed_bare_face": "each element's outermost atom lies at a depth of 0.0 Å for In and 1.5 Å for Ru", "hse06_gap_eV": 0.56, "r2scan_rvv10_gap_without_spin_orbit_coupling_eV": 0.38, "spin_orbit_coupling_included": true, "bare_ionisation_energy_eV": 4.29, "bare_electron_affinity_eV": 3.73}, "film": {"formula": "HfO2", "space_group": "P4_2/nmc", "lattice_lengths_A": [3.564, 3.564, 5.152], "face": "(001)", "cells_in_the_ending": 1, "outer_planes_before_relaxing": "O, Hf at 1.0 Å, O at 2.1 Å, O at 2.6 Å", "on_the_relaxed_bare_face": "each element's outermost atom lies at a depth of 0.0 Å for O and 0.9 Å for Hf", "note": "The lattice lengths are the unstrained crystal's, and the bare levels the strained film's.", "hse06_gap_eV": 6.3, "r2scan_rvv10_gap_without_spin_orbit_coupling_eV": 5.16, "spin_orbit_coupling_included": true, "bare_ionisation_energy_eV": 9.07, "bare_electron_affinity_eV": 2.76}, "fit": "4 cells of HfO₂(001) on 1 of RuIn₃(001), with [010] along [100], in 49.1 Å² and 140 atoms; the film is strained by −1.7% and −1.7% in the plane and +1.0% along its normal", "values": {"valence_offset_eV": -4.73, "conduction_offset_eV": 1.01, "work_of_separation_J_per_m2": 0.51, "shortest_distance_across_A": 2.31, "interface_dipole_eV": 0.05, "alignment": "straddling (type I), with the lower conduction edge in RuIn₃ and the higher valence edge in RuIn₃"}, "standard_errors": {}, "definitions": {"valence_offset_eV": "The film's valence edge less the substrate's.", "conduction_offset_eV": "The film's conduction edge less the substrate's.", "work_of_separation_J_per_m2": "The energy to part the interface into two relaxed slabs, with the film still strained.", "shortest_distance_across_A": "The shortest distance between an atom of the substrate and one of the film.", "interface_dipole_eV": "How far joining raises the film's levels against the substrate's, from where a common vacuum level puts them."}, "search": ["the learned potential PET-MAD, with D3's dispersion, relaxed 30 placings of 2 pairs of endings, and has a work of separation of 0.73 J/m² for this one", "RuIn₃ ends, before relaxing and in one cell of its face, in In₂, Ru₂In₂ at 1.9 Å (the cut goes through a plane of In₄, and leaves it partly filled, with In₂)", "HfO₂ ends, before relaxing and in one cell of its face, in O, Hf at 1.0 Å, O at 2.1 Å, O at 2.6 Å"], "other_endings": ["in the same DFT with RuIn₃ ending in another arrangement of the same planes, which ranks 0.27 J/m² behind: valence offset −5.09 eV, conduction offset +0.66 eV, dipole −0.44 eV and work of separation 0.41 J/m², with a bare ionisation energy of 4.43 eV for RuIn₃ and O–In nearest across (its joined cell's furthest atom, of Hf, moved 0.68 Å; less sure, for a field in a slab, next to no gap in the joined cell and states deep in a bare slab's gap)"], "bonding": "shortest distance across 2.31 Å (O–In, the film's atom first); contacts within 1.17 times their covalent radii and 0.7 Å of both atoms' shortest: O–In 4.1 per nm² at 2.31–2.35 Å, Hf–In 4.1 per nm² at 3.12–3.31 Å", "structure": {"cell_A": [[7.008, 0.0, 0.0], [0.0, 7.008, 0.0], [0.0, 0.0, 60.48]], "symbols": "In In Ru Ru In In In In In In Ru Ru In In In In In In Ru Ru In In In In In In Ru Ru In In In In In In Ru Ru In In In In In In Ru Ru In In In In In In Ru Ru In In In In O Hf O O Hf O O Hf O O Hf O O Hf O O Hf O O Hf O O Hf O O Hf O O Hf O O Hf O O Hf O O Hf O O Hf O O Hf O O Hf O O Hf O O Hf O O Hf O O Hf O O Hf O O Hf O O Hf O O Hf O O Hf O O Hf O O Hf O O Hf O", "substrate_atoms": 56, "positions_from_the_learned_potential_A": [[4.77, 3.87, 8.04], [6.02, 1.07, 7.88], [5.84, 5.87, 9.42], [1.04, 1.08, 9.59], [0.53, 3.64, 9.19], [3.39, 6.98, 9.19], [1.09, 5.91, 11.12], [5.87, 1.13, 11.13], [4.59, 4.58, 11.32], [2.46, 2.39, 11.32], [4.6, 2.41, 13.06], [2.41, 4.6, 13.06], [0.01, 3.51, 13.0], [3.51, 7.0, 13.02], [2.42, 2.42, 14.75], [4.59, 4.59, 14.75], [5.92, 1.09, 14.94], [1.09, 5.92, 14.94], [5.92, 5.92, 16.66], [1.09, 1.09, 16.66], [0.0, 3.5, 16.66], [3.5, 0.0, 16.66], [1.09, 5.92, 18.39], [5.92, 1.09, 18.39], [4.59, 4.59, 18.58], [2.42, 2.42, 18.58], [4.6, 2.41, 20.3], [2.41, 4.6, 20.3], [0.0, 3.5, 20.3], [3.5, 0.0, 20.3], [2.42, 2.42, 22.02], [4.59, 4.59, 22.02], [5.92, 1.09, 22.22], [1.09, 5.92, 22.22], [5.92, 5.92, 23.94], [1.09, 1.09, 23.94], [0.0, 3.5, 23.94], [3.5, 0.0, 23.94], [1.09, 5.92, 25.66], [5.92, 1.09, 25.66], [4.59, 4.59, 25.86], [2.42, 2.42, 25.86], [4.6, 2.42, 27.54], [2.42, 4.6, 27.54], [0.01, 3.5, 27.6], [3.5, 0.0, 27.6], [2.43, 2.44, 29.33], [4.62, 4.57, 29.27], [5.88, 1.18, 29.5], [1.12, 5.9, 29.48], [5.94, 5.97, 30.99], [1.1, 1.17, 31.14], [6.98, 3.59, 31.47], [3.48, 6.81, 31.3], [6.5, 0.3, 33.12], [2.54, 2.1, 33.09], [6.4, 2.02, 52.6], [1.15, 2.02, 51.63], [1.15, 3.77, 50.67], [6.4, 2.02, 49.96], [6.38, 3.77, 48.97], [1.13, 3.77, 47.95], [6.38, 2.02, 47.37], [1.13, 2.02, 46.34], [1.13, 3.77, 45.29], [6.38, 2.02, 44.79], [6.38, 3.77, 43.74], [1.13, 3.77, 42.68], [6.38, 2.02, 42.19], [1.13, 2.02, 41.14], [1.18, 3.77, 40.06], [6.36, 2.08, 39.49], [6.34, 3.8, 38.46], [1.17, 3.95, 37.47], [6.31, 2.38, 36.69], [1.12, 2.09, 35.93], [1.02, 3.83, 34.83], [2.9, 2.02, 52.6], [4.65, 2.02, 51.63], [4.65, 3.77, 50.67], [2.9, 2.02, 49.96], [2.88, 3.77, 48.97], [4.63, 3.77, 47.95], [2.88, 2.02, 47.37], [4.63, 2.02, 46.34], [4.63, 3.77, 45.29], [2.88, 2.02, 44.79], [2.88, 3.77, 43.74], [4.63, 3.77, 42.68], [2.88, 2.02, 42.19], [4.63, 2.02, 41.14], [4.58, 3.78, 40.05], [2.89, 1.99, 39.55], [2.88, 3.74, 38.59], [4.55, 4.05, 37.45], [2.93, 2.2, 36.8], [4.57, 2.47, 35.7], [4.71, 4.24, 34.82], [6.4, 5.52, 52.6], [1.15, 5.52, 51.63], [1.15, 0.26, 50.67], [6.4, 5.52, 49.96], [6.38, 0.26, 48.97], [1.13, 0.27, 47.95], [6.38, 5.52, 47.37], [1.13, 5.52, 46.34], [1.13, 0.27, 45.29], [6.38, 5.52, 44.79], [6.38, 0.27, 43.74], [1.13, 0.27, 42.68], [6.38, 5.52, 42.19], [1.13, 5.52, 41.14], [1.08, 0.27, 40.08], [6.39, 5.49, 39.56], [6.38, 0.25, 38.61], [1.08, 0.62, 37.54], [6.42, 5.69, 36.92], [1.09, 5.5, 35.87], [0.86, 0.3, 34.9], [2.9, 5.52, 52.6], [4.65, 5.52, 51.63], [4.65, 0.26, 50.67], [2.9, 5.52, 49.96], [2.88, 0.26, 48.97], [4.63, 0.27, 47.95], [2.88, 5.52, 47.37], [4.63, 5.52, 46.34], [4.63, 0.27, 45.29], [2.88, 5.52, 44.79], [2.88, 0.27, 43.74], [4.63, 0.27, 42.68], [2.88, 5.52, 42.19], [4.63, 5.52, 41.14], [4.67, 0.26, 40.08], [2.86, 5.57, 39.46], [2.87, 0.3, 38.47], [4.66, 0.4, 37.51], [2.84, 5.92, 36.64], [4.69, 5.9, 35.92], [5.0, 0.58, 34.81]], "relaxed_positions_A": [[4.77, 3.87, 8.04], [6.02, 1.07, 7.88], [5.84, 5.87, 9.42], [1.04, 1.08, 9.59], [0.53, 3.64, 9.19], [3.39, 6.98, 9.19], [1.09, 5.91, 11.12], [5.87, 1.13, 11.13], [4.59, 4.58, 11.32], [2.46, 2.39, 11.32], [4.6, 2.41, 13.06], [2.41, 4.6, 13.06], [0.01, 3.51, 13.0], [3.51, 7.0, 13.02], [2.42, 2.42, 14.75], [4.59, 4.59, 14.75], [5.92, 1.09, 14.94], [1.09, 5.92, 14.94], [5.92, 5.92, 16.66], [1.09, 1.09, 16.66], [0.0, 3.5, 16.66], [3.5, 0.0, 16.66], [1.09, 5.92, 18.39], [5.92, 1.09, 18.39], [4.59, 4.59, 18.58], [2.42, 2.42, 18.58], [4.6, 2.41, 20.3], [2.41, 4.6, 20.3], [0.0, 3.5, 20.3], [3.5, 0.0, 20.3], [2.42, 2.42, 22.02], [4.59, 4.59, 22.02], [5.92, 1.09, 22.22], [1.09, 5.92, 22.22], [5.92, 5.92, 23.94], [1.09, 1.09, 23.94], [0.0, 3.5, 23.94], [3.5, 0.0, 23.94], [1.09, 5.92, 25.66], [5.92, 1.09, 25.66], [4.59, 4.59, 25.86], [2.42, 2.42, 25.86], [4.6, 2.41, 27.57], [2.43, 4.58, 27.57], [0.01, 3.53, 27.59], [3.49, -0.0, 27.58], [2.44, 2.43, 29.33], [4.61, 4.56, 29.3], [5.9, 1.13, 29.43], [1.16, 5.9, 29.5], [6.02, 6.0, 31.02], [1.07, 1.12, 31.2], [6.91, 3.56, 31.51], [3.52, 6.79, 31.33], [6.39, 0.43, 33.12], [2.5, 2.13, 33.12], [6.38, 2.02, 52.65], [1.13, 2.02, 51.68], [1.13, 3.77, 50.71], [6.38, 2.02, 50.01], [6.36, 3.77, 49.01], [1.11, 3.77, 48.0], [6.37, 2.02, 47.42], [1.11, 2.02, 46.38], [1.11, 3.77, 45.33], [6.37, 2.02, 44.84], [6.37, 3.77, 43.78], [1.11, 3.77, 42.73], [6.37, 2.02, 42.24], [1.11, 2.02, 41.18], [1.24, 3.77, 40.17], [6.36, 2.11, 39.53], [6.3, 3.8, 38.41], [1.16, 4.0, 37.56], [6.28, 2.44, 36.68], [1.11, 2.06, 35.91], [1.02, 3.84, 34.89], [2.88, 2.02, 52.65], [4.63, 2.02, 51.68], [4.63, 3.77, 50.71], [2.88, 2.02, 50.01], [2.86, 3.77, 49.01], [4.61, 3.77, 48.0], [2.86, 2.02, 47.42], [4.61, 2.02, 46.38], [4.61, 3.77, 45.33], [2.86, 2.02, 44.84], [2.86, 3.77, 43.78], [4.61, 3.77, 42.73], [2.86, 2.02, 42.24], [4.61, 2.02, 41.18], [4.53, 3.78, 40.13], [2.89, 1.95, 39.62], [2.84, 3.73, 38.66], [4.49, 4.04, 37.51], [2.88, 2.18, 36.9], [4.49, 2.55, 35.73], [4.66, 4.31, 34.87], [6.38, 5.52, 52.65], [1.13, 5.52, 51.68], [1.13, 0.26, 50.71], [6.38, 5.52, 50.01], [6.36, 0.26, 49.01], [1.11, 0.27, 48.0], [6.37, 5.52, 47.42], [1.11, 5.52, 46.38], [1.11, 0.27, 45.33], [6.37, 5.52, 44.84], [6.37, 0.27, 43.78], [1.11, 0.27, 42.73], [6.37, 5.52, 42.24], [1.11, 5.52, 41.18], [1.03, 0.27, 40.16], [6.39, 5.45, 39.61], [6.35, 0.24, 38.66], [1.02, 0.63, 37.59], [6.37, 5.68, 36.96], [1.05, 5.5, 35.9], [0.82, 0.28, 34.97], [2.88, 5.52, 52.65], [4.63, 5.52, 51.68], [4.63, 0.26, 50.71], [2.88, 5.52, 50.01], [2.86, 0.26, 49.01], [4.61, 0.27, 48.0], [2.86, 5.52, 47.42], [4.61, 5.52, 46.38], [4.61, 0.27, 45.33], [2.86, 5.52, 44.84], [2.86, 0.27, 43.78], [4.61, 0.27, 42.73], [2.86, 5.52, 42.24], [4.61, 5.52, 41.18], [4.73, 0.27, 40.18], [2.86, 5.61, 39.51], [2.82, 0.31, 38.45], [4.65, 0.4, 37.6], [2.81, 5.97, 36.66], [4.66, 5.98, 35.92], [4.93, 0.68, 34.89]], "largest_force_eV_per_A": 0.038}, "notes_on_the_results": {"warnings": ["Alone, the slab of RuIn₃ has states deep in its gap, as a face that isn't fully reconstructed does. Its bare levels, the dipole and the work may therefore be far from a real surface's, and so may the line-up where the crystals hardly bond.", "In the slab of HfO₂, the elements' potentials have shifted from the bulk's by amounts that differ by 0.28 eV, and their mean places its edges.", "The joined cell has next to no gap in r²SCAN, so the offsets depend on how the states there are filled."]}, "run_times": ["structure search with the learned potential PET-MAD and D3 (140 atoms): 273 s on 16 vCPUs (Intel Xeon).", "r²SCAN+rVV10 potentials and edges of a bulk crystal in our DFT code, 2 runs (6 to 16 atoms): 4 to 7 s each on 16 vCPUs (AMD EPYC).", "HSE06 band edges of a bulk crystal in our DFT code (16 atoms): 5 s on 60 vCPUs (AMD EPYC).", "HSE06 band edges of a bulk crystal in our DFT code (6 atoms): 7 s on 16 vCPUs (AMD EPYC).", "r²SCAN+rVV10 relaxation of a slab in our DFT code, 5 runs (56 to 140 atoms): 65 to 666 s each on 16 vCPUs (AMD EPYC, Intel Xeon).", "r²SCAN+rVV10 single point of a slab in our DFT code, 5 runs (56 to 140 atoms): 62 to 390 s each on 16 vCPUs (AMD EPYC, Intel Xeon)."]}